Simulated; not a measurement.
{"material": "amorphous Si₆₆Y₂₆Al₈ oxide", "family": "silicate, aluminate and oxynitride glasses", "design": {"Al": 8, "Mg": 0, "Sr": 0, "La": 0, "Y": 26, "Sc": 0, "Ta": 0, "Ti": 0, "nitrogen": 0}, "nominal_atomic_percent": {"Si": 23.32, "Y": 9.19, "Al": 2.83, "O": 64.66}, "method": "One small cell of this glass, which a learned potential quenched from the melt. r²SCAN in the DFT code relaxed the atoms without spin, in a cell whose volume the potential had set, and HSE06 was run on the result. A gap lies between a cell's highest filled and lowest empty levels at Γ, so tail and defect states count. The formation energy is from the elements' crystals and O₂ and N₂ molecules, with no correction. The quench is many orders of magnitude faster than any real melt's, and the glass has no hydrogen or pores, so a deposited film may be denser or lighter. This composition may crystallise or unmix when it is really melted.", "check_against_measurements": "None of these values has been checked against measurements.", "atoms_in_the_cell": {"Al": 2, "O": 53, "Si": 19, "Y": 8}, "shows_crystalline_order": false, "formation_energy_ev_per_atom": -3.151, "r2scan_gap_ev": 4.693, "hse06_gap_ev": 5.775, "relaxation": {"converged": true, "steps": 6, "energy_change_ev": -0.109, "largest_force_left_ev_per_angstrom": 0.06}, "structure_from_the_learned_potential": {"cubic_cell_side_angstrom": 10.517, "positions_angstrom": {"Al": [[3.846, 4.656, 2.243], [1.204, 4.466, 0.702]], "O": [[4.118, 0.537, 0.208], [6.24, 7.252, 1.924], [1.964, 5.791, 10.45], [4.486, 4.629, 8.44], [0.398, 4.207, 4.898], [4.613, 3.624, 3.419], [6.233, 3.227, 10.28], [4.166, 0.203, 6.768], [8.901, 3.019, 6.171], [9.199, 2.637, 3.601], [8.138, 7.827, 5.377], [3.03, 1.447, 3.591], [0.778, 0.453, 2.361], [9.266, 7.268, 1.167], [8.318, 5.506, 6.748], [6.952, 3.729, 7.824], [10.432, 1.268, 8.666], [4.287, 8.054, 6.471], [2.584, 6.552, 7.67], [9.063, 7.728, 7.899], [0.493, 1.599, 5.332], [7.609, 5.142, 1.486], [6.506, 6.558, 9.942], [6.775, 1.314, 2.006], [2.625, 6.545, 5.17], [1.945, 9.688, 0.221], [8.615, 10.187, 6.168], [7.46, 9.958, 3.871], [0.935, 2.946, 10.314], [3.541, 6.249, 2.807], [0.945, 6.259, 3.269], [10.064, 4.653, 1.339], [10.386, 6.6, 5.726], [9.551, 3.814, 8.558], [7.978, 0.219, 8.69], [3.908, 9.081, 8.825], [9.05, 5.728, 3.517], [2.45, 3.726, 1.729], [5.527, 1.215, 4.265], [9.977, 9.235, 3.969], [5.297, 9.691, 2.591], [6.62, 9.361, 0.319], [4.226, 2.659, 5.85], [9.684, 9.683, 10.334], [6.296, 9.338, 7.53], [4.893, 5.18, 0.912], [2.136, 8.531, 3.211], [1.824, 8.932, 6.195], [6.585, 1.248, 6.632], [4.21, 8.344, 0.623], [8.648, 1.582, 0.126], [4.986, 2.108, 8.379], [1.523, 3.299, 7.763]], "Si": [[5.635, 8.655, 1.407], [10.006, 2.767, 4.97], [6.312, 0.312, 3.185], [8.606, 9.28, 4.783], [2.679, 7.623, 6.431], [9.34, 0.561, 9.625], [5.689, 3.588, 8.815], [8.461, 4.019, 7.339], [8.969, 6.967, 6.503], [2.391, 6.998, 3.577], [7.42, 10.504, 7.169], [10.435, 5.677, 4.391], [9.091, 5.843, 1.878], [4.665, 9.303, 7.383], [3.474, 9.615, 10.336], [5.01, 1.579, 6.837], [0.372, 2.848, 8.776], [4.279, 2.26, 4.167], [6.298, 5.959, 0.9]], "Y": [[0.351, 9.019, 1.714], [8.192, 8.073, 9.773], [1.404, 10.396, 4.536], [2.246, 1.51, 1.396], [8.363, 2.914, 1.747], [3.733, 6.401, 9.648], [6.284, 1.051, 10.376], [2.838, 4.516, 6.791]]}}, "structure_relaxed_by_dft": {"cubic_cell_side_angstrom": 10.517, "positions_angstrom": {"Al": [[3.847, 4.651, 2.254], [1.214, 4.487, 0.74]], "O": [[4.161, 0.535, 0.23], [6.228, 7.239, 1.936], [1.965, 5.86, 0.041], [4.466, 4.64, 8.458], [0.339, 4.217, 4.851], [4.655, 3.583, 3.379], [6.19, 3.204, 10.28], [4.183, 0.188, 6.745], [8.888, 3.026, 6.169], [9.146, 2.616, 3.591], [8.106, 7.823, 5.351], [3.041, 1.424, 3.597], [0.788, 0.44, 2.376], [9.274, 7.254, 1.139], [8.296, 5.527, 6.77], [6.931, 3.728, 7.833], [10.463, 1.294, 8.684], [4.282, 8.03, 6.517], [2.55, 6.543, 7.697], [9.047, 7.767, 7.865], [0.465, 1.613, 5.312], [7.598, 5.129, 1.486], [6.539, 6.543, 9.946], [6.742, 1.307, 1.978], [2.623, 6.538, 5.207], [1.975, 9.721, 0.24], [8.614, 10.18, 6.121], [7.517, 9.949, 3.789], [0.955, 3.0, 10.298], [3.551, 6.224, 2.861], [0.957, 6.277, 3.274], [10.055, 4.645, 1.349], [10.353, 6.618, 5.713], [9.526, 3.824, 8.563], [8.018, 0.193, 8.666], [3.921, 9.11, 8.838], [9.048, 5.783, 3.496], [2.437, 3.727, 1.769], [5.553, 1.18, 4.253], [10.012, 9.197, 3.984], [5.29, 9.676, 2.593], [6.617, 9.337, 0.328], [4.254, 2.64, 5.818], [9.706, 9.693, 10.345], [6.297, 9.352, 7.543], [4.877, 5.193, 0.903], [2.171, 8.537, 3.241], [1.825, 8.925, 6.227], [6.595, 1.238, 6.63], [4.196, 8.33, 0.631], [8.642, 1.59, 0.097], [4.957, 2.117, 8.35], [1.491, 3.351, 7.739]], "Si": [[5.625, 8.636, 1.411], [9.974, 2.779, 4.959], [6.323, 0.284, 3.158], [8.617, 9.254, 4.751], [2.665, 7.619, 6.463], [9.369, 0.564, 9.617], [5.66, 3.583, 8.816], [8.442, 4.029, 7.339], [8.944, 6.982, 6.487], [2.401, 6.995, 3.605], [7.443, 10.484, 7.149], [10.421, 5.708, 4.375], [9.083, 5.84, 1.869], [4.67, 9.298, 7.39], [3.497, 9.631, 10.356], [5.021, 1.567, 6.821], [0.359, 2.888, 8.778], [4.315, 2.227, 4.143], [6.296, 5.961, 0.902]], "Y": [[0.403, 8.995, 1.721], [8.213, 8.075, 9.774], [1.398, 10.39, 4.562], [2.267, 1.491, 1.415], [8.318, 2.915, 1.747], [3.706, 6.424, 9.67], [6.322, 1.019, 10.341], [2.836, 4.538, 6.783]]}}, "run_times": ["a learned potential's quench at 7 K/ps in LAMMPS, 4 melts to a run, 4 runs (399 atoms): 3,079 to 3,616 s each on 4 vCPUs (AMD EPYC, Intel Xeon).", "a learned potential's quench of 6 small cells in LAMMPS (82 atoms): 242 s on 4 vCPUs (AMD EPYC).", "r²SCAN relaxation, 6 runs (82 atoms): 19 to 42 s each on 16 vCPUs (AMD EPYC, Intel Xeon).", "r²SCAN single point, 6 runs (82 atoms): 6 to 17 s each on 16 vCPUs (AMD EPYC, Intel Xeon).", "HSE06 single point, 6 runs (82 atoms): 12 to 31 s each on 16 vCPUs (AMD EPYC, Intel Xeon)."]}